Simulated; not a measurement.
{"title": "Diffusion of Rh through V₂N, as an interstitial", "series": ["Guests in V₂N, between the sites", "Rh in conducting nitrides, between the sites"], "method": "Plane-wave PAW DFT in our DFT code, in a neutral periodic cell of the ideal crystal, of fixed size, at 0 K, with no zero-point energy or spin–orbit coupling. The learned potential PET-MAD-S 1.6 proposed starting structures, and gives none of the values. r²SCAN relaxed them with quicker settings: a 2×2×2 k-mesh, a smearing of 0.2 eV, coarser grids, larger cores for a host's late metals, and plane waves that fade out around 390 eV. r²SCAN's energies are single points at those structures, on a 6×6×6 mesh (interpolated from a coarser one) with that cutoff at 510 eV and a search for lower electronic and magnetic states, and are extrapolated from a smearing of 0.1 eV to none. PBEsol, RPBE and optB86b-vdW gave single points on the coarse mesh, with spin only where r²SCAN has moments and with those structures stretched to each one's own lattice, and take r²SCAN's correction for the mesh.", "search": "The potential found 28 forms and tried 80 paths between them. r²SCAN then made 33 relaxations, screened the saddles that could matter by single points, and made 24 climbing-image elastic bands, from bent starts. No saddle's vibrations were calculated. The search lets the guest push out a host atom that stays near, but adds no other defect to the ideal crystal. This is diffusion through the perfect lattice, while in a real film grain boundaries are often much faster.", "definitions": "The migration barrier is the highest saddle of the lowest path found on which the guest can travel without end, over the defect's lowest form. The highest saddle over the guest's own element is the solution energy plus the barrier. The guest comes from face-centred cubic Rh. A relaxation volume is by how much the defect would swell the crystal at a fixed shape (which the bulk modulus also assumes), and directions are on the conventional cell's three axes.", "known_errors": "Interstitials' barriers in compounds haven't been checked against measurements. In tests, a final mesh 1.6 times as dense moved 9 barriers by 0.01 eV on average (0.4% of their size, and 0.03 eV at most), and 21 vacancies' formation energies by 0.03 eV on average (1.4% of their size, and 0.13 eV at most). Cells of twice the size moved 14 barriers by 0.09 eV on average (3.0% of their size, and 0.39 eV at most), and 12 vacancies' formation energies by 0.07 eV on average (2.3% of their size, and 0.29 eV at most). VASP in our DFT code's place moved 7 barriers by 0.01 eV on average (0.3% of their size, and 0.02 eV at most), and 4 vacancies' formation energies by 0.01 eV on average (0.3% of their size, and 0.02 eV at most). The search can miss a lower path or form. Of 53 routes that a test searched again, twice as hard and with other potentials, 4 ended with a saddle or a resting form over 0.1 eV lower, and 2 with one that much higher, by up to 23% of the barrier. ", "host": {"name": "V₂N", "structure": "ε-Fe₂N type, a hexagonal metal with half its octahedral holes filled", "space_group": "P-31m (162)", "r²SCAN lattice constants, Å": [4.876, 4.876, 4.515], "r²SCAN bulk modulus, GPa": 287, "supercell": "108 sites, at least 10.75 Å from their images", "formation energy, eV per atom": {"r²SCAN": -1.1, "PBEsol": -1.12, "RPBE": -0.85, "optB86b-vdW": -1.1}, "r²SCAN mean Bader charges, e": {"V": 0.89, "N": -1.79}, "r²SCAN chemical potentials, in eV from the pure elements'": {"V-rich": {"V": 0.0, "N": -3.29}, "N-rich": {"V": -1.64, "N": 0.0}}}, "values": {"migration barrier, eV": {"r²SCAN": 2.08, "PBEsol": 2.06, "RPBE": 2.11, "optB86b-vdW": 1.98}, "solution energy, eV": {"r²SCAN": 4.41, "PBEsol": 4.5, "RPBE": 4.17, "optB86b-vdW": 4.29}, "highest saddle over the guest's own element, eV": {"r²SCAN": 6.48, "PBEsol": 6.55, "RPBE": 6.28, "optB86b-vdW": 6.27}, "directions": "That barrier is for travel within the (0 0 1) plane or any equivalent.", "migration barrier in all three dimensions, eV": {"r²SCAN": 2.9, "PBEsol": 2.98, "RPBE": 2.87, "optB86b-vdW": 2.9}, "agreement": "r²SCAN, PBEsol, RPBE and optB86b-vdW put the migration barrier from 1.98 to 2.11 eV, a spread of 6% of r²SCAN's value."}, "rates": {"about": "Each is log₁₀ of a rate in s⁻¹, as ν exp(−E/kT) with that functional's energy. ν is 2.8 THz, the frequency in a sine-shaped well of the limiting hop's r²SCAN height, length and mass. That leaves out the entropy and the number of equivalent hops, which can add two or more decades, and an error of 0.1 eV is 0.75 decades at 400 °C.", "one interstitial's passages over the highest saddle": {"100 °C": {"r²SCAN": -15.6, "PBEsol": -15.3, "RPBE": -16.0, "optB86b-vdW": -14.3}, "400 °C": {"r²SCAN": -3.1, "PBEsol": -3.0, "RPBE": -3.3, "optB86b-vdW": -2.4}, "800 °C": {"r²SCAN": 2.7, "PBEsol": 2.8, "RPBE": 2.6, "optB86b-vdW": 3.1}}}, "the lowest form, in r²SCAN": {"form": "The guest lies off the sites, 1.15 Å from the nearest. Empty or shared site: N (1.2 Å from the guest). An atom of N (3.3 Å from the guest) lies off the sites, 1.95 Å from an atom of V.", "guest's nearest atoms' distances, Å": {"V": [2.16, 2.16, 2.16, 2.73, 2.73, 2.74, 2.76, 2.76, 2.76]}, "guest's Bader charge, e": -1.54, "guest's Bader volume, Å³": 18.2, "guest's moment, μB": 0.0, "relaxation volume, Å³": 18.7, "atoms around the guest (x y z from it, Å)": "V -1.08 1.88 0.02; V 2.16 -0.01 0.03; V -1.08 -1.88 0.02; V 0.80 1.41 -2.20; V -1.62 -0.01 -2.20; V 0.82 -1.40 -2.20; V -1.65 -0.01 2.21; V 0.82 1.43 2.21; V 0.83 -1.42 2.21; N 0.02 2.92 -1.14; N -2.53 -1.44 -1.14; N 2.52 -1.48 -1.14; N -2.54 1.44 1.19; N 2.52 1.47 1.19; N 0.02 -2.92 1.19; N 0.00 0.00 3.26; V -3.28 0.03 -0.01; V 1.67 2.82 -0.01; V 1.62 -2.86 -0.01; N 0.00 0.00 -3.35"}, "the highest saddle, in r²SCAN": {"on a hop in which": "the guest moves 1.55 Å", "guest's nearest atoms' distances, Å": {"V": [2.09, 2.18, 2.41, 2.41, 2.65, 2.65], "N": [2.47, 2.47, 2.5, 2.67]}, "guest's Bader charge, e": -0.8, "guest's Bader volume, Å³": 15.4, "guest's moment, μB": 0.0, "relaxation volume, Å³": 15.6, "atoms around the guest (x y z from it, Å)": "V 1.62 0.00 -1.32; V -1.12 0.00 1.87; V -1.72 -1.47 -0.82; V -1.72 1.47 -0.82; N 0.04 -1.43 -2.01; N 0.04 1.43 -2.01; N -2.47 0.00 0.34; V 1.70 -1.37 1.50; V 1.70 1.37 1.50; N 2.64 0.00 0.38; V 0.85 2.71 -0.79; V 0.85 -2.71 -0.79; N 0.04 -1.41 2.67; N 0.04 1.41 2.67; V -0.72 0.00 -3.11; V -0.77 2.76 1.46; V -0.77 -2.76 1.46"}, "path": {"about": "Energies here are r²SCAN's with the quicker settings, over form A, which is the lowest with the final ones. These hops can be repeated without end, and each round advances the guest by 2.44 Å along [0 1 0] on average.", "forms": {"A": {"energy, eV": 0.0, "form": "The guest lies off the sites, 1.15 Å from the nearest. Empty or shared site: N (1.2 Å from the guest). An atom of N (3.3 Å from the guest) lies off the sites, 1.95 Å from an atom of V."}, "B": {"energy, eV": 1.62, "form": "The guest lies off the sites, 1.26 Å from the nearest. Empty or shared site: V (1.3 Å from the guest). An atom of V (2.1 Å from the guest) lies off the sites, 1.93 Å from an atom of N."}}, "hops": [{"from": "B", "to": "B", "in which": "the guest moves 1.55 Å", "top, eV": 2.02}, {"from": "B", "to": "B", "in which": "the guest moves 0.97 Å", "top, eV": 1.73}, {"from": "B", "to": "B", "in which": "the guest moves 0.75 Å", "top, eV": 1.71}]}, "run_times": ["r²SCAN relaxation of the perfect supercell, in our DFT code (108 atoms): 55 s on 16 vCPUs (AMD EPYC).", "r²SCAN single points at the full cutoff, on the fine mesh with a search for lower electronic states, and on the coarse mesh, in our DFT code (108 atoms): 657 s on 16 vCPUs (AMD EPYC).", "single points in PBEsol, RPBE, optB86b-vdW, in our DFT code (108 atoms): 103 s on 8 vCPUs (AMD EPYC).", "relaxations of a reference crystal or molecule in each functional, in our DFT code, 8 runs (1 to 9 atoms): 7 to 49 s each on 8 vCPUs (AMD EPYC).", "a search for forms and paths with the learned potential PET-MAD-S 1.6, which only proposes structures (109 atoms): 1,164 s on 8 vCPUs (Intel Xeon).", "a stretch of the search for the lowest path, which is many r²SCAN relaxations and elastic bands, in our DFT code (109 atoms): 634 s on one H100.", "r²SCAN single points at the full cutoff, on the fine mesh with a search for lower electronic states, and on the coarse mesh, in our DFT code, 4 runs (109 atoms): 35 to 61 s each on one H100.", "single points in PBEsol, RPBE, optB86b-vdW, in our DFT code (109 atoms): 31 s on one H100."]}